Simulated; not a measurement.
{"property": "nucleation of a metal on a surface: a small cluster, flat against heaped", "metal": "Ni", "atoms": 4, "substrate": "monolayer MoS₂", "series": ["Ni clusters on monolayer MoS₂, by the number of atoms", "Clusters of 4 atoms on monolayer MoS₂, by the metal", "Clusters of 4 Ni atoms, by the substrate"], "slab": "It's one free-standing layer. Its cell has 48 atoms.", "method": "Plane-wave PAW DFT, with a dipole correction, a 2×2 k-mesh and 0.03 eV of Gaussian smearing, from which the energies are extrapolated to none. r²SCAN+rVV10 (cutoff 510 eV) chose the structures. PBEsol (420 eV) and rev-vdW-DF2 (420 eV) relaxed those again wherever they give a value, with no wider search. Each of these has its own lattice constant. HSE06+D3(BJ) (420 eV) gives single points on r²SCAN+rVV10's structures. In the DFT code each final energy had a search for lower electronic states with collinear spins, which doesn't try every magnetic order. There is no spin–orbit, zero-point or thermal term, and no vibrations were calculated. The free atom is in each method's lowest state, which needn't be the real atom's.", "search": "The learned potentials PET-MAD-S v1.6.0 and PET-OMat-S v1.0.0 (with D3) and a third one relaxed 450 random, grown and altered starts, and any that split or came within 4.3 Å of its periodic image was dropped. r²SCAN+rVV10 at 450 eV on a 1×1 k-mesh shifted off Γ began to relax 17 of their low structures, and went on with 8, of which 3 had the full settings. A potential also chose some of the relaxations' steps, but every structure here ends on DFT's own forces (at most 0.06 eV/Å, or 0.08 in the other relaxed methods).", "definitions": "A cluster is heaped if an atom sits on top of others, or stands over 1.2 Å above one and clearly further from the slab, so an upright one counts. Any other is called flat, and can be tilted, puckered or even three-dimensional. Either may be a saddle. One under which a bond of the slab has parted counts apart, as reacted. Reactions, alloying and defects weren't searched for. But for their difference, the energies are of the lower of flat and heaped, and a positive binding is a gain.", "known_errors": "This method missed our own marks against measurements. In r²SCAN+rVV10, dimers' binding on metals had a median error of 47% (0.09 eV; always guessing the measured median gives 34%), too strong in 6 of 14, with the right sign in 10 of 11 changes over 0.1 eV. Lone atoms' binding, nearly all on metals, had a median error of 26% (0.53 eV; always guessing the measured median gives 15%), too strong in 21 of 26, with the right sign in 48 of 62 changes over 0.1 eV. Whether the flat cluster of six is the lower gave the observed wetting in 50 of 59 pairs, and wrongly said 'wets' in 9 and 'does not wet' in 0, while guessing that metals alone are wetted gets 50. No nitride, silica or passivated face was among these. A search of twice the effort from another seed, on 25 random pairs of this sort, ended over 0.1 eV lower for 8 of 129 structures and as much higher for 1 (by at most 1.2 eV, or 11% of that one's binding against free atoms). It found 6 forms that the first hadn't, and missed 3. With a denser mesh (and a metal one layer thicker) or a wider sheet, the binding per atom of 12 clusters of four against free atoms moved by at most 0.09 eV (2%). Heaped less flat moved by at most 0.11 eV (10% of its mean size), but for one case whose new search missed the lowest heap, by 2.0 eV.", "doubts": ["Some of these results are doubtful; see the notes after them."], "energies_eV": {"heaped less flat, for the whole cluster (positive if flat is lower)": {"r²SCAN+rVV10": 0.54, "PBEsol": 0.71, "rev-vdW-DF2": 0.45, "HSE06+D3(BJ)": 0.07}, "binding per atom, against lone adatoms": {"r²SCAN+rVV10": 0.1, "PBEsol": 0.11, "rev-vdW-DF2": 0.1, "HSE06+D3(BJ)": 0.08}, "binding of the last atom, against a lone adatom": {"r²SCAN+rVV10": 0.13, "PBEsol": 0.15, "rev-vdW-DF2": 0.13}, "energy per atom over the bulk metal": {"r²SCAN+rVV10": 1.48, "PBEsol": 1.3, "rev-vdW-DF2": 1.36}, "binding per atom, against free atoms": {"r²SCAN+rVV10": 3.37, "PBEsol": 4.15, "rev-vdW-DF2": 3.52, "HSE06+D3(BJ)": 2.5}, "binding against two clusters, of 2 and 2 atoms": {"r²SCAN+rVV10": 0.27, "PBEsol": 0.3, "rev-vdW-DF2": 0.25, "HSE06+D3(BJ)": 0.24}}, "agreement_on_the_sign": {"heaped less flat, for the whole cluster (positive if flat is lower)": "all 4 methods agree", "binding per atom, against lone adatoms": "all 4 methods agree"}, "structures_in_r²SCAN+rVV10": {"surface_cell_ang": [[12.69, 0.0], [6.34, 10.99]], "flat": {"shape": "planar", "raised_atoms": 0, "distances_between_neighbours_ang": [2.99, 3.03, 3.03, 3.09, 3.09], "each_atom's_nearest_in_the_slab_ang": ["S 2.06, S 2.10, S 2.17", "S 2.08, S 2.08, S 2.16", "S 2.06, S 2.10, S 2.17", "S 2.05, S 2.13, S 2.13"], "heights_over_the_clean_slab's_highest_atom_but_H_ang": [1.03, 1.01, 1.03, 1.0], "largest_move_of_a_slab_atom_but_H_ang": 0.09, "bader_charge_e": 1.39, "atoms'_Hirshfeld_moments_muB": [0.0, 0.0, 0.0, 0.0], "moment_of_the_cell_muB": 0.0, "highest_filled_and_lowest_empty_level_on_the_mesh_from_the_vacuum_eV": [-5.13, -3.76], "binding_within_the_cluster_lifted_off_and_frozen_eV": 3.82, "binding_of_that_frozen_cluster_to_the_slab_eV": 9.66, "distance_to_its_periodic_image_ang": 8.5, "atoms_from_its_middle_ang": ["Ni -0.73 1.30 0.01", "Ni 2.30 1.33 -0.01", "Ni 0.76 -1.29 0.01", "Ni -2.33 -1.34 -0.02"], "nearest_slab_atoms_ang": ["S -0.79 -0.46 -1.06", "S 2.44 -0.51 -0.98", "S 0.78 2.37 -0.98", "S -2.38 -3.24 -0.97", "S -4.00 -0.44 -0.97", "S 3.98 2.30 -0.94", "S 0.80 -3.23 -0.96", "S -2.40 2.30 -0.96", "Mo 2.39 1.38 -2.60", "Mo -2.40 -1.39 -2.62", "Mo 0.82 -1.40 -2.62", "Mo -0.80 1.40 -2.62"]}, "heaped": {"shape": "three-dimensional", "raised_atoms": 1, "distances_between_neighbours_ang": [2.33, 2.33, 2.33, 2.97, 2.97, 2.97], "each_atom's_nearest_in_the_slab_ang": ["S 2.11, S 2.11, S 2.20", "S 2.11, S 2.11, S 2.20", "S 3.26", "S 2.11, S 2.11, S 2.20"], "heights_over_the_clean_slab's_highest_atom_but_H_ang": [1.06, 1.06, 2.64, 1.06], "largest_move_of_a_slab_atom_but_H_ang": 0.09, "bader_charge_e": 0.97, "atoms'_Hirshfeld_moments_muB": [-0.1, -0.1, 0.8, -0.1], "moment_of_the_cell_muB": 0.0, "highest_filled_and_lowest_empty_level_on_the_mesh_from_the_vacuum_eV": [-4.48, -4.19], "binding_within_the_cluster_lifted_off_and_frozen_eV": 6.18, "binding_of_that_frozen_cluster_to_the_slab_eV": 6.75, "distance_to_its_periodic_image_ang": 9.7, "atoms_from_its_middle_ang": ["Ni 0.00 -1.72 -0.39", "Ni -1.49 0.86 -0.39", "Ni 0.00 0.00 1.18", "Ni 1.49 0.86 -0.39"], "nearest_slab_atoms_ang": ["S -1.66 -0.96 -1.45", "S 1.66 -0.96 -1.45", "S 0.00 1.92 -1.45", "S 3.19 1.84 -1.38", "S -3.19 1.84 -1.38", "S 0.00 -3.69 -1.38", "Mo 1.60 0.92 -3.03", "Mo 0.00 -1.85 -3.03", "Mo -1.60 0.92 -3.03"]}}, "states_in_HSE06+D3(BJ)": {"flat": {"moment_of_the_cell_muB": 0.0, "highest_filled_and_lowest_empty_level_on_the_mesh_from_the_vacuum_eV": [-5.42, -3.54]}, "heaped": {"moment_of_the_cell_muB": 2.0, "highest_filled_and_lowest_empty_level_on_the_mesh_from_the_vacuum_eV": [-4.7, -3.62]}, "clean slab": {"band_edges_from_the_vacuum_on_a_3x3_mesh_through_Gamma_eV": [-6.38, -4.23]}, "D3's_part_of_heaped_less_flat_which_can_jump_with_coordination_eV": 0.16}, "lone_adatom": {"binding_against_the_free_atom_eV": {"r²SCAN+rVV10": 3.27, "PBEsol": 4.04, "rev-vdW-DF2": 3.42, "HSE06+D3(BJ)": 2.42}, "in_r²SCAN+rVV10": {"each_atom's_nearest_in_the_slab_ang": ["S 2.10, S 2.10, S 2.10"], "heights_over_the_clean_slab's_highest_atom_but_H_ang": [0.96], "largest_move_of_a_slab_atom_but_H_ang": 0.08, "bader_charge_e": 0.41, "atoms'_Hirshfeld_moments_muB": [0.0], "moment_of_the_cell_muB": 0.0, "highest_filled_and_lowest_empty_level_on_the_mesh_from_the_vacuum_eV": [-5.65, -3.93]}}, "free_atom's_unpaired_electrons": {"r²SCAN+rVV10": 2.0, "PBEsol": 2.0, "rev-vdW-DF2": 2.0, "HSE06+D3(BJ)": 2.0}, "bulk_metal_cohesive_energy_eV": {"r²SCAN+rVV10": 4.85, "PBEsol": 5.46, "rev-vdW-DF2": 4.88}, "clean_slab_in_r²SCAN+rVV10": {"band_edges_from_the_vacuum_on_a_3x3_mesh_through_Gamma_eV": [-6.16, -4.39]}, "other_runs": "Those of the lone adatom, the clean slab and the other references are in this pair's record of two atoms, and each smaller cluster's in its own.", "notes_on_the_results": {"doubts": ["The program questioned the state or energy of the lone adatom in HSE06+D3(BJ) (dispersion_reference_change), the heaped cluster in HSE06+D3(BJ) (uncompensated_moments) and the free atom in rev-vdW-DF2 (unfinished_search)."]}, "run_times": ["relaxations with a learned potential, and not DFT, 5 runs (52 atoms): 1 to 16 s each on one shared H100.", "search for a cluster's structures on the learned potential PET-MAD-S v1.6.0 (52 atoms): 175 s on 8 vCPUs (Intel Xeon).", "search for a cluster's structures on the learned potential PET-OMat-S v1.0.0 (52 atoms): 149 s on 8 vCPUs (Intel Xeon).", "r²SCAN+rVV10 points of a first look at a cluster, in the DFT code, 9 runs (52 atoms): 78 to 277 s each on 8 vCPUs (AMD EPYC, Intel Xeon).", "r²SCAN+rVV10 points of a first look at a cluster (first steps chosen on PET-MAD-S v1.6.0, corrected to them), in the DFT code, 4 runs (52 atoms): 95 to 228 s each on 8 vCPUs (AMD EPYC, Intel Xeon).", "r²SCAN+rVV10 points of a first look at a cluster (first steps chosen on PET-OMat-S v1.0.0, corrected to them), in the DFT code, 4 runs (52 atoms): 190 to 301 s each on 8 vCPUs (Intel Xeon).", "r²SCAN+rVV10 points that relax a cluster (first steps chosen on PET-OMat-S v1.0.0, corrected to them), in the DFT code, 2 runs (52 atoms): 31 to 59 s each on 8 vCPUs (AMD EPYC, Intel Xeon).", "r²SCAN+rVV10 points that relax a cluster, in the DFT code, 3 runs (52 atoms): 88 to 326 s each on 8 vCPUs (AMD EPYC).", "r²SCAN+rVV10 points that relax a cluster (first steps chosen on PET-MAD-S v1.6.0, corrected to them), in the DFT code, 3 runs (52 atoms): 22 to 154 s each on 8 vCPUs (AMD EPYC, Intel Xeon).", "r²SCAN+rVV10 points that relax a cluster, with the search for lower states (first steps chosen on PET-OMat-S v1.0.0, corrected to them), in the DFT code (52 atoms): 185 s on 16 vCPUs (AMD EPYC).", "r²SCAN+rVV10 points that relax a cluster, with the search for lower states (first steps chosen on PET-MAD-S v1.6.0, corrected to them), in the DFT code, 2 runs (52 atoms): 197 to 249 s each on 16 vCPUs (AMD EPYC).", "PBEsol points that relax a cluster, with the search for lower states (first steps chosen on PET-OMat-S v1.0.0, corrected to them), in the DFT code (52 atoms): 173 s on 16 vCPUs (Intel Xeon).", "rev-vdW-DF2 points that relax a cluster, with the search for lower states (first steps chosen on PET-OMat-S v1.0.0, corrected to them), in the DFT code (52 atoms): 65 s on 16 vCPUs (AMD EPYC).", "HSE06+D3(BJ) single point of a cluster on its slab, with the search for lower states, in the DFT code, 2 runs (52 atoms): 31 to 106 s each on one H200.", "r²SCAN+rVV10 single points of a cluster lifted off its slab, with the search for lower states, in the DFT code, 2 runs (4 atoms): 327 to 607 s each on 8 vCPUs (AMD EPYC, Intel Xeon).", "PBEsol points that relax a cluster, with the search for lower states (first steps chosen on PET-MAD-S v1.6.0, corrected to them), in the DFT code (52 atoms): 168 s on 16 vCPUs (Intel Xeon).", "rev-vdW-DF2 points that relax a cluster, with the search for lower states (first steps chosen on PET-MAD-S v1.6.0, corrected to them), in the DFT code (52 atoms): 333 s on 16 vCPUs (Intel Xeon)."]}